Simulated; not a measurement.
{"property": "how strain changes a point defect's energies", "host": "monoclinic HfO2", "formula": "HfO2", "defect": "Nb on a site of Hf paired with a vacancy of Hf", "symbol": "Nb_Hf–v_Hf", "method": "Plane-wave PAW DFT, in a supercell of 144 sites with one k-point away from Γ, Gaussian smearing of 0.01 eV and no symmetry, at 0 K and without vibrations, dispersion or spin–orbit coupling. Each charge starts from its own lowest site, structure and spin, which a search of many sites, rebonded shapes and random moves had found in r²SCAN and HSE06, without strain and with an older build. HSE06 relaxed the atoms to 0.005 eV/Å without strain, and to 0.01 at each strain of the series. DD-r²SCAN and r²SCAN each moved the atoms again, without strain. Each method has its own lattice and elastic constants, and its cutoff's middle is 510 eV in HSE06, 570 eV in DD-r²SCAN and 570 eV in r²SCAN. DD-r²SCAN is a dielectric-dependent global hybrid on r²SCAN, whose 22.0% of exact exchange is the inverse of r²SCAN's optical permittivity. Each relaxed cell was searched for lower electronic states. A strained one starts from the unstrained structure and magnetic order, so another form may come lower under strain. Dipoles come from the stress less the perfect supercell's, averaged over the defect's own symmetry. Charged formation energies have Kumagai and Oba's correction, with r²SCAN's static permittivity and its slope in the strain. Their dipoles take the band edge's own slope, in place of the program's estimated offset.", "known_error": "Against measurements, and as a share of their mean size, HSE06 missed the volumes of 12 dopants in Si, Ge, GaAs and diamond by 20% on average, the pressure shifts of 16 levels in Si, Ge, GaAs and InP by 19%, and the traceless dipoles of 6 defects in Si and diamond by 26%, with every clear sign right. Most of those levels' shifts are largely the band's own. No other host was checked, and so no oxide or nitride.", "definitions": "Strain and stress are positive in tension. The conventional cell's a lies along x and its b in the plane of x and y, and tensors are listed as xx, yy, zz, yz, xz and xy. The elastic dipole is minus the formation energy's slope in the strain, with the atoms' chemical potentials fixed. The relaxation volume is that energy's slope in the pressure, where 1 Å³ is 6.24 meV/GPa. It's the crystal's change of volume at a fixed number of sites. An atom's listed neighbours are only its nearest, and may leave out bonds that are over about a tenth longer. So these volumes and the series leave out the new site that a vacancy's atom may take elsewhere, which its formation volume and enthalpy would include. A charged defect's values depend on where its electrons go, and have the Fermi level tied to the valence band's top unless they name the conduction band. Where a strain splits either edge, dipoles and slopes take its mean, while the series takes the highest valence state and the lowest conduction one. Under biaxial strain the crystal is a film on the named plane with a free face, and under uniaxial stress a bar along the named direction with free sides, both by linear elasticity. The values hold only for the printed form and its copies under the host's symmetry. Any form on an unlike site or along an unlike bond wasn't strained, though it can lie close in energy and have slopes of the other sign.", "notes": ["By the search it can also take the charge -4 and +1, at which it wasn't strained."], "host_crystal": {"space_group": "P2_1/c", "a_b_c_Å": {"HSE06": [5.127, 5.174, 5.302], "DD-r²SCAN": [5.102, 5.164, 5.274], "r²SCAN": [5.113, 5.182, 5.295]}, "β_in_HSE06_degrees": 99.6, "volume_per_atom_Å3": {"HSE06": 11.56, "DD-r²SCAN": 11.42, "r²SCAN": 11.53}, "bulk_modulus_GPa": {"HSE06": 209, "DD-r²SCAN": 202, "r²SCAN": 195}, "elastic_constants_in_HSE06_GPa": {"C11": 358, "C12": 180, "C13": 107, "C15": 45, "C22": 421, "C23": 174, "C25": -9, "C33": 305, "C35": 2, "C44": 97, "C46": -11, "C55": 101, "C66": 141}, "band_gap_eV": {"HSE06": 5.72, "DD-r²SCAN": 6.59, "r²SCAN": 4.59}, "gap_under_pressure_meV_per_GPa": {"HSE06": 0.4, "DD-r²SCAN": 7.8, "r²SCAN": 5.4}, "dipole_to_add_per_unit_charge_for_the_conduction_band_in_HSE06_eV": [0.9, 1.7, -2.1, 0.0, -2.7, 0.0]}, "states": [{"charge": -3, "net_spin_μB": 0, "structure_in_HSE06": {"point_group_within_0.1_Å": "1", "in_words": "One Nb has 3 O at 1.79 to 1.95 Å and 4 O at 2.26 to 2.42 Å, and lies 0.24 Å from a site of Hf, which in the perfect crystal has 7 neighbours at a mean 2.15 Å. A site of Hf, which in the perfect crystal has 7 neighbours at a mean 2.15 Å, is empty, with 2 O at 2.13 to 2.18 Å and 5 O at 2.35 to 2.50 Å from its middle.", "nearest_atoms_Å": ["Nb 1.13 -0.22 1.02", "O -0.28 0.89 1.09", "O 0.73 -0.86 -0.64", "O 0.15 -1.69 1.85", "O 0.05 1.85 -1.74", "O 2.42 1.31 -0.03", "O 2.00 1.24 2.55", "O 3.00 -1.34 0.18", "O -1.87 -1.36 -2.59", "O -2.84 1.45 0.12", "O 2.44 -1.25 2.77", "O -2.36 -1.46 0.24", "O -2.42 1.39 -2.81"]}, "Bader_charges_and_volumes_in_HSE06": "Nb +2.88 e and 9.3 Å³; the perfect host's Hf +2.77 e and 9.8 Å³; the perfect host's O -1.39 e and 12.5 Å³", "elastic_dipole_eV": {"HSE06": [14.2, 1.3, -2.0, -0.1, -2.0, -0.3], "DD-r²SCAN": [15.3, 0.7, 0.9, 0.0, -2.5, -0.5], "r²SCAN": [14.4, 0.8, 0.1, -0.1, -2.1, -0.4]}, "relaxation_volume_Å3": {"HSE06": 4.1, "DD-r²SCAN": 6.0, "r²SCAN": 5.4}, "relaxation_volume_with_the_Fermi_level_at_the_conduction_band_Å3": {"HSE06": 3.9, "DD-r²SCAN": 2.3, "r²SCAN": 2.8}, "slopes_of_the_formation_energy": {"meV_per_%_of_biaxial_strain": {"(0 0 1)": {"HSE06": -180, "DD-r²SCAN": -159, "r²SCAN": -158}}, "meV_per_%_of_strain_under_uniaxial_stress": {"[1 0 0]": {"HSE06": -149, "DD-r²SCAN": -163, "r²SCAN": -152}}}}], "agreement_of_the_methods": "Each of the defect's volumes and slopes has 3 methods. Of the 4 that aren't close to zero, they agree on every sign, and their range is a median 22% of the largest size.", "series_in_HSE06": {"hydrostatic_pressure": {"volume_change_%": [-1.5, 0.0, 1.5], "pressure_GPa": [3.05, 0.0, -3.16], "band_gap_eV": [5.732, 5.718, 5.723], "charge_-3": {"change_in_formation_energy_meV": [94, 0, -71], "mean_distance_from_Nb_to_its_3_nearest_O_Å": [1.859, 1.858, 1.858], "mean_distance_from_an_empty_site_of_Hf_to_its_neighbours_Å": [2.319, 2.339, 2.362]}}, "biaxial_strain_on_(0 0 1)": {"strain_%": [-2.0, -1.0, 0.0, 1.0, 2.0], "stress_GPa": [-8.91, -4.41, 0.0, 4.24, 8.28], "volume_change_per_unit_strain": 1.08, "band_gap_eV": [5.882, 5.782, 5.718, 5.67, 5.63], "rise_of_the_valence_top_beyond_its_mean_slope_meV": [-37, -8, 0, -7, -28], "charge_-3": {"change_in_formation_energy_meV": [332, 170, 0, -179, -371], "mean_distance_from_Nb_to_its_3_nearest_O_Å": [1.846, 1.852, 1.858, 1.862, 1.866], "mean_distance_from_an_empty_site_of_Hf_to_its_neighbours_Å": [2.294, 2.317, 2.339, 2.361, 2.383]}}, "uniaxial_stress_along_[1 0 0]": {"strain_%": [-1.0, 0.0, 1.0], "stress_GPa": [-2.48, 0.0, 2.59], "volume_change_per_unit_strain": 0.49, "band_gap_eV": [5.737, 5.718, 5.7], "charge_-3": {"change_in_formation_energy_meV": [145, 0, -154], "mean_distance_from_Nb_to_its_3_nearest_O_Å": [1.858, 1.858, 1.857], "mean_distance_from_an_empty_site_of_Hf_to_its_neighbours_Å": [2.334, 2.339, 2.346]}}}, "run_times": ["HSE06 relaxation and search for lower states of the perfect supercell, in the DFT code (144 atoms): 42 s on one H200.", "HSE06 relaxation and search for lower states, in the DFT code (143 atoms): 53 s on one H100.", "HSE06 relaxations and searches for lower states under strain of the perfect supercell, in the DFT code, 2 runs (144 atoms): 76 to 92 s each on one H200.", "HSE06 relaxations and searches for lower states under strain of the perfect supercell, in the DFT code (144 atoms): 138 s on one H100.", "HSE06 relaxations and searches for lower states under strain, in the DFT code (143 atoms): 284 s on one H100.", "DD-r²SCAN relaxation and search for lower states of the perfect supercell, in the DFT code (144 atoms): 56 s on one H200.", "DD-r²SCAN relaxation and search for lower states, in the DFT code (143 atoms): 61 s on one H100.", "r²SCAN relaxation and search for lower states of the perfect supercell, in the DFT code (144 atoms): 178 s on 16 vCPUs (AMD EPYC).", "r²SCAN relaxation and search for lower states, in the DFT code (143 atoms): 326 s on 16 vCPUs (AMD EPYC 9755)."]}